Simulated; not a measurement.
{"property": "local vibrational modes of a defect", "host": "monoclinic ZrO₂", "formula": "ZrO2", "defect": "C on a site of O paired with La on a site of Zr", "symbol": "C_O–La_Zr", "charge": "+3", "space_group_of_the_host": "P2_1/c", "series": ["Local modes of C on a site of O paired with another defect, in monoclinic ZrO₂", "Local modes of C_O–La_Zr in monoclinic ZrO₂, by charge", "Local modes of C_O–La_Zr(+3) across hosts"], "method": "Every value is calculated by DFT, and not measured, in the plane-wave PAW program VASP 6.6.1, and is in the meta-GGA r²SCAN unless it's under another method's name. The cell has 72 sites, on the lattice of r²SCAN in our DFT code, with one mean-value k-point, a cutoff of 500 eV and the PAW files C_GW_new, La_GW, O_GW_new and Zr_sv_GW. Its charge has a uniform background, and its forces no correction for that. Each run began with a rough one in PBEsol, from neutral atoms, whose mismatch in charge can set off a BRMIX warning there. The form and spin that it starts from were the lowest at this charge in HSE06, in a search of many sites, shapes and spins in our DFT code, on an earlier build, in which this charge is stable for some Fermi levels. That leaves out states whose carrier spreads into the host's bands. Such a search misses a lower form in about 4% of cases. r²SCAN relaxed that start, and moved the light atom (C#1) by ±0.02 Å along three axes. The other force constants began as the perfect supercell's in r²SCAN, with guessed springs for new bonds. Those that a local mode needs were then calculated, by further moves along it, until at least 95% of it lay along calculated moves. That analysis is by our own code. To compare methods, the screened hybrid HSE06 and the GGAs PBEsol and RPBE were each set to relax the defect in that cell, and to move it there along the highest of those modes, up to three (only the highest of a degenerate set), allowing for a small change in their shape. All keep that one lattice. Each method's own would change its values. There is no dispersion term, spin–orbit coupling, temperature or zero-point expansion of the lattice.", "lab_check": "For modes of heavier atoms, r²SCAN passed a check against 45 measured lines in semiconductors, with none in an oxide. It found no mode for one. Its harmonic values of the rest were 2.0% off on average and 9% at worst, and its changes between defects in one host were 8% off, with the right sign in 269 of the 270 that were over 3%. HSE06 was about 2% off, and PBEsol and RPBE 3 to 4% too low. Over both H and heavier atoms, 45 isotope shifts were 4.6% off. Most of the measured lines were read in abstracts, reviews and tables, and no mode in a gap of the host's bands was among them.", "known_error": "In 95 defects in oxides, nitrides and other crystals with wide gaps, a cell of about twice this size changed local modes by 0.5% on average and 2.6% at most, but for one that relaxed otherwise. A 2×2×2 k-mesh changed those of about 120 defects by 0.2% on average and 3% at most. Harder PAW files at 950 eV changed 115 defects' modes by 0.5% on average and 7% at most. Moving every atom changed three defects' by at most 0.2%. A mode near a band's edge can count as local in one cell and not in another, and one can be missed if it's weakly localised, above all in a gap, or if it lies mostly on a displaced neighbour. Under 1,000 cm⁻¹ HSE06's values, which come from its forces, are now and then rough. ", "definitions": "A local mode here lies outside the perfect crystal's phonon bands (over 1% above their top, or in a gap and 2.5% clear of them), and has at least 30% of its kinetic energy on the light atoms and their neighbours. The defect's other atoms may have modes of their own, which are given apart, and only where they were calculated and lie over 2% above the bands. The point group is that of the atoms within about 3 Å of the defect, to 0.05 Å. Modes that it makes degenerate are given as one, at their mean, since the cell's shape and its k-points can split them, and can lower the point group too. Wavenumbers are harmonic unless they're called anharmonic, and are for each element's commonest isotope. Whether a mode shows in infrared absorption or Raman scattering isn't calculated. A light atom's force constants and own wavenumbers are with every other atom held, along its three principal axes, and aren't lines of a spectrum. Its quartiles are those of the wavenumbers among which its kinetic energy along that axis is shared once all atoms move. Inside the host's bands these are rough, since they rest mostly on the perfect crystal's force constants, and are no sharp lines. A small v is a vacancy.", "notes": ["In the search r²SCAN preferred a somewhat different structure, so in r²SCAN this one may be metastable."], "structure_in_r²SCAN": {"shape": "One C lies between the sites, with 2 O at 1.31 Å and 2 Zr at 2.44 to 2.63 Å. One La lies on a 7-fold site of Zr, with 6 O at 2.22 to 2.47 Å. A 3-fold site of O is empty, 2.28 Å from the C and 2.18 Å from the La. Those two atoms are 3.17 Å apart.", "point_group": "C1", "atoms_Å": {"C#1": "0.000 0.000 0.000", "O#2": "0.112 -0.898 -0.942", "O#3": "0.553 1.119 -0.402", "Zr#4": "-1.552 -0.551 1.796", "Zr#5": "2.316 -0.049 -1.256", "La#6": "1.507 2.344 1.510"}, "largest_force_left_eV/Å": 0.01}, "electrons_in_r²SCAN": {"net_spin_μB": 0, "least_gap_within_one_spin_at_the_k_point_eV": 3.12, "energies_of_other_net_spins_above_it_unrelaxed_eV": {"2 μB": 2.53}}, "top_of_the_host's_phonon_bands_in_r²SCAN": "806 cm⁻¹, from the force constants of a perfect cell of 144 sites. Those lack the long-range field of the longest longitudinal optical waves, which may lie higher, or in a gap. Without that field a gap among the optical bands can also close, and a mode in it then isn't listed.", "local_modes": [{"r²SCAN_wavenumber_cm⁻¹": 1289, "degeneracy": 1, "lies": "60% above the host's phonon bands", "shares_of_its_kinetic_energy": {"C#1": 0.59, "O#2": 0.21, "O#3": 0.2}, "moves_for_a_longest_of_1": {"C#1": "-0.45 -0.15 0.88", "O#2": "0.06 -0.32 -0.40", "O#3": "0.22 0.40 -0.20"}, "changes_of_bonds_with_those_moves": {"C#1–O#2": 1.08, "C#1–O#3": 1.09, "C#1–Zr#4": -0.99, "C#1–Zr#5": 0.82}, "isotopes_in_r²SCAN": [{"change": "¹³C in place of ¹²C at C#1", "wavenumber_cm⁻¹": 1259, "shift_cm⁻¹": -29.4}], "by_method_cm⁻¹": {"r²SCAN": 1289, "HSE06": 1346, "PBEsol": 1263, "RPBE": 1255}, "methods'_range_as_%_of_their_mean": 7.1}, {"r²SCAN_wavenumber_cm⁻¹": 1206, "degeneracy": 1, "lies": "50% above the host's phonon bands", "motion": "C#1 moves to and fro between O#2 and O#3, lengthening one distance as it shortens the other: an asymmetric stretch.", "shares_of_its_kinetic_energy": {"C#1": 0.65, "O#2": 0.18, "O#3": 0.16}, "moves_for_a_longest_of_1": {"C#1": "0.17 0.96 0.23", "O#2": "0.02 -0.35 -0.30", "O#3": "-0.16 -0.37 0.13"}, "changes_of_bonds_with_those_moves": {"C#1–O#2": 1.26, "C#1–O#3": -1.25, "C#1–Zr#4": 0.16}, "isotopes_in_r²SCAN": [{"change": "¹³C in place of ¹²C at C#1", "wavenumber_cm⁻¹": 1176, "shift_cm⁻¹": -30.5}], "by_method_cm⁻¹": {"r²SCAN": 1206, "HSE06": 1274, "PBEsol": 1207, "RPBE": 1178}, "methods'_range_as_%_of_their_mean": 7.9}, {"r²SCAN_wavenumber_cm⁻¹": 863, "degeneracy": 1, "lies": "7% above the host's phonon bands", "shares_of_its_kinetic_energy": {"O#2": 0.42, "O#3": 0.41, "C#1": 0.14}, "moves_for_a_longest_of_1": {"C#1": "0.36 0.03 -0.58", "O#2": "-0.37 -0.93 0.04", "O#3": "0.07 0.85 0.49"}, "changes_of_bonds_with_those_moves": {"C#1–O#2": 0.15, "C#1–O#3": 0.26, "C#1–Zr#4": 0.68, "C#1–Zr#5": -0.61}, "isotopes_in_r²SCAN": [{"change": "¹³C in place of ¹²C at C#1", "wavenumber_cm⁻¹": 858, "shift_cm⁻¹": -5.2}], "by_method_cm⁻¹": {"r²SCAN": 863, "HSE06": 872, "PBEsol": 833, "RPBE": 840}, "methods'_range_as_%_of_their_mean": 4.6}], "light_atoms_in_r²SCAN": [{"atom": "C#1", "neighbours_Å": {"O#2": 1.306, "O#3": 1.312, "Zr#4": 2.436, "Zr#5": 2.635}, "principal_axes": [{"axis": "0.48 0.22 -0.85", "force_constant_eV/Å²": 49.5, "own_wavenumber_cm⁻¹": 1059, "quartiles_cm⁻¹": [590, 1290, 1290]}, {"axis": "-0.09 -0.95 -0.30", "force_constant_eV/Å²": 42.8, "own_wavenumber_cm⁻¹": 985, "quartiles_cm⁻¹": [240, 1210, 1210]}, {"axis": "0.87 -0.22 0.43", "force_constant_eV/Å²": 12.1, "own_wavenumber_cm⁻¹": 523, "quartiles_cm⁻¹": [410, 550, 590]}]}], "bonds_by_method_Å": {"mean from C#1 to O#2 and O#3": {"r²SCAN": 1.309, "HSE06": 1.3, "PBEsol": 1.313, "RPBE": 1.32}}, "host_crystal": {"primitive_cell_Å": ["5.1534 0.0000 -0.0098", "0.0000 5.2249 0.0000", "-0.8617 0.0000 5.2606"], "supercell_matrices": {"72 sites": [[-1, 1, 1], [-1, -1, 1], [1, 0, 2]]}}, "run_times": ["r²SCAN relaxation, force constants and local modes, in VASP, in the small cell (72 atoms): 3,035 s on 16 vCPUs (AMD EPYC).", "HSE06 relaxation and displacements, in VASP, in the small cell (72 atoms): 3,797 s on 32 vCPUs (Intel Xeon).", "PBEsol relaxation and displacements, in VASP, in the small cell (72 atoms): 861 s on 16 vCPUs (Intel Xeon).", "RPBE relaxation and displacements, in VASP, in the small cell (72 atoms): 646 s on 16 vCPUs (AMD EPYC).", "r²SCAN single point at another spin, in VASP, in the small cell (72 atoms): 232 s on 16 vCPUs (AMD EPYC)."]}